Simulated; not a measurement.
{"formula": "ScAgGa2", "space_group": "Cmcm", "property": "Bader charges", "method": {"name": "r²SCAN, with Bader's analysis of the density", "program": "our DFT code", "known_error": "In our tests on over 100 crystals, our DFT code's and VASP's mean charges of an element differed by 0.01 e in the median, and by about 0.3 e at most, in perchlorates, where our DFT code's match a calculation with all the electrons."}, "notes": ["A Bader charge is not an oxidation state: in a salt it's usually smaller, and in an alloy it also counts how the atoms share the space.", "Our own script averages the atoms' charges, and gives any maximum of the density on a bond between two like atoms of a non-metal or metalloid to those atoms.", "Electrons between the atoms, as in an electride, count as an atom's unless the density has a maximum there."], "caution": "The crystal's structure or ground state is in some doubt; see the notes after the results.", "structure": {"cell": {"a": 4.311, "b": 10.235, "c": 6.441}, "sites": [["Sc", "4c", 0, 0.0843, 0.25], ["Ag", "4c", 0, 0.7956, 0.25], ["Ga", "8f", 0, 0.3822, 0.0486]], "relaxed_in": "r²SCAN", "starting_structure": "a guess, made by putting other elements into a known structure and scaling its cell"}, "values": {"mean_charges_e": {"Sc": 1.53, "Ag": -0.81, "Ga": -0.36}, "mean_basin_volumes_Å3": {"Sc": 12.3, "Ag": 21.1, "Ga": 18.8}}, "ground_state": {"method": "r²SCAN", "program": "our DFT code", "energy_above_hull_meV_per_atom": 60, "magnetic_order": "none"}, "notes_on_the_results": {"notes": ["The remaining notes are on the crystal's structure and ground state.", "Another structure of this formula, one built by analogy with a form of TbAgGa₂, in space group Pnma, lies 55 meV per atom below the crystal."]}, "run_times": {"this_property": ["Our DFT code, r²SCAN single point with Bader charges (8 atoms, 600 k-points): 38 s on 4 vCPUs (Intel Xeon)."]}}